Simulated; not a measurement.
{"material": "Ccce AuSn₄(110) on I-42m Zr₃GeO₈(101)", "family": "metals on semiconductors and insulators", "design": {"substrate": "Zr3GeO8", "film": "AuSn4", "fit": 1}, "method": "One abrupt interface between two stoichiometric slabs in vacuum, at 0 K, with the film strained to the substrate. Indices are on the axes of each space group's standard setting. Each crystal was relaxed beforehand in r²SCAN+rVV10 in VASP. The learned potential PET-MAD ranked its faces and endings, and with D3 chose the arrangement, and but for magnetic metals and some other magnets set the film's thinning and inner displacements and each slab's far face, which DFT holds as they are. r²SCAN+rVV10 in our DFT code (PAW, 480 eV, dipole correction) relaxed up to 6 Å on each side of the interface, and the same atoms of each slab alone, for up to three pairs of endings. The values are those of the pair with the highest work of separation less the cost of its two cuts, which is the potential's less what the bare slabs gain in DFT. Band edges are those of the unstrained bulk crystals in HSE06, plus any spin–orbit shift from r²SCAN in VASP, lined up by the atoms' potentials in each slab's middle, and followed to the interface along any field there.", "check_against_measurements": {"summary": "The barriers were compared with published measurements on 249 pairs, whatever face was measured and with a pair's two barriers related by its measured gap, and were 0.45 eV off for electrons and 0.53 for holes (root mean square), with the largest misses on wide gaps. Their differences between two substrates under one metal beat predicting none, though for electrons only narrowly without the gaps of over 5 eV, but those between two metals on one substrate didn't: they were 0.44 eV off against 0.38, though 70% of those measured at 0.2 eV or more had the right sign. The works were compared with those of 62 pairs, mostly from liquid drops on ceramics or glass and then raised by 28% (the median by which the solid metals' calculated surface energies exceed their liquids' measured surface tensions), and were 0.76 J/m² too high on average, most of all on nitrides, SiC and diamond, and their differences were worse than predicting none (1.04 against 0.54 J/m²). The dipole is unchecked. Where two metals' barriers were calculated to differ by 0.65 eV or more, the measured difference was typically a third of that, so a ranking of metals is the calculation's, and may not hold in real contacts. The 25 electron barriers that were calculated at 0.6 eV or less, with 1.5 eV or more for holes, were 0.5 eV too low on average. About a fifth of the library was added after this comparison: most of its magnets, ordered alloys and semimetals, every crystal of over 24 atoms, and those with Pr, Nd or a noble gas. Eleven electron barriers with those metals, seven of them Cr's, were then 0.77 eV off, or 0.43 without Cr on BN, which was 2.2 eV too low. Three more were stopped unfinished.", "properties": {"electron barrier": {"bar": "missed, with an error in a change of substrate of 0.63 eV, against a bar of 0.40 and 1.31 for predicting no change", "least_change_taken_as_resolved": "0.65 eV"}, "hole barrier": {"bar": "missed, with an error in a change of substrate of 0.80 eV, against a bar of 0.40 and 1.71 for predicting no change", "least_change_taken_as_resolved": "0.8 eV"}}, "failed": {"a barrier's change between two metals on one substrate": "an error of 0.44 eV, against a bar of 0.40 and 0.38 for predicting no change", "work of separation": "an error in a change of 1.04 J/m², against a bar of 0.45 and 0.54 for predicting no change"}}, "known_limit": "Against measurements of liquid metals on crystals with a gap, this method's works of separation did worse than predicting no change. They are those of ideal, clean faces, and can be many times the measured ones, above all on diamond, SiC and nitrides. Our DFT code often warns that a k-mesh, which is shifted off Γ, lacks the crystal's symmetry. For 107 bulk crystals with that warning, the HSE06 gaps were within 0.1 eV of VASP's. Its effect on the slabs is untested.", "warnings": ["Nothing tests how far the two crystals would react in time, or whether this interface could be grown. Other faces, endings or oxygen contents can give very different values."], "caution": "Some of these results are doubtful; see the notes after them.", "substrate": {"formula": "Zr3GeO8", "space_group": "I-42m", "lattice_lengths_A": [5.009, 5.009, 10.454], "face": "(101)", "cells_in_the_ending": 1, "outer_planes_before_relaxing": "ZrO, O₂ at 0.8 Å, Ge at 1.4 Å, O₂ at 2.0 Å", "on_the_relaxed_bare_face": "each element's outermost atom lies at a depth of 0.0 Å for O, 0.6 Å for Zr and 1.2 Å for Ge", "hse06_gap_eV": 5.72, "r2scan_rvv10_gap_without_spin_orbit_coupling_eV": 4.58, "spin_orbit_coupling_included": true, "bare_ionisation_energy_eV": 7.28, "bare_electron_affinity_eV": 1.57}, "film": {"formula": "AuSn4", "space_group": "Ccce", "lattice_lengths_A": [6.533, 11.803, 6.516], "face": "(110)", "cells_in_the_ending": 1, "outer_planes_before_relaxing": "Sn, AuSn at 1.1 Å, Sn at 1.4 Å, Sn at 2.3 Å", "on_the_relaxed_bare_face": "each element's outermost atom lies at a depth of 0.0 Å for Sn and 1.2 Å for Au", "note": "The lattice lengths are the unstrained crystal's, and the bare levels the strained film's.", "bare_work_function_eV": 4.29}, "fit": "2 cells of AuSn₄(110) on 3 of Zr₃GeO₈(101), with [001] along [11-1], in 87.1 Å² and 194 atoms; the film is strained by +2.6% and −3.4% in the plane and +0.6% along its normal", "values": {"electron_barrier_eV": 1.8, "hole_barrier_eV": 3.92, "work_of_separation_J_per_m2": 0.82, "shortest_distance_across_A": 2.23, "interface_dipole_eV": 0.92}, "standard_errors": {}, "definitions": {"electron_barrier_eV": "The substrate's conduction edge less the Fermi level.", "hole_barrier_eV": "The Fermi level less the substrate's valence edge.", "work_of_separation_J_per_m2": "The energy to part the interface into two relaxed slabs, with the film still strained.", "shortest_distance_across_A": "The shortest distance between an atom of the substrate and one of the film.", "interface_dipole_eV": "How far joining raises the film's levels against the substrate's, from where a common vacuum level puts them."}, "search": ["the learned potential PET-MAD, with D3's dispersion, relaxed 126 placings of 9 pairs of endings, and has a work of separation of 0.97 J/m² for this one", "Zr₃GeO₈ ends, before relaxing and in one cell of its face, in ZrO, O₂ at 0.8 Å, Ge at 1.4 Å, O₂ at 2.0 Å", "AuSn₄ ends, before relaxing and in one cell of its face, in Sn, AuSn at 1.1 Å, Sn at 1.4 Å, Sn at 2.3 Å"], "other_endings": ["in the same DFT with AuSn₄ ending in AuSn, Sn at 0.4 Å, Sn at 1.4 Å, Sn at 1.9 Å, which ranks 0.04 J/m² behind: electron barrier 1.98 eV, hole barrier 3.74 eV, dipole +0.76 eV and work of separation 0.82 J/m², with a bare work function of 4.31 eV for AuSn₄ and Sn–O nearest across (its joined cell's furthest atom, of Sn, moved 2.19 Å; less sure, for a rearranged joined cell and a slab that may have changed form)", "in the same DFT with AuSn₄ ending in Sn, AuSn at 1.6 Å, Sn at 1.9 Å, Sn at 2.9 Å, which ranks 0.06 J/m² behind: electron barrier 1.66 eV, hole barrier 4.05 eV, dipole +1.00 eV and work of separation 0.80 J/m², with a bare work function of 4.23 eV for AuSn₄ and Sn–O nearest across (its joined cell's furthest atom, of Sn, moved 2.63 Å; less sure, for a rearranged joined cell, a rearranged bare slab and a slab that may have changed form)"], "bonding": "shortest distance across 2.23 Å (Sn–O, the film's atom first); contacts within 1.17 times their covalent radii and 0.7 Å of both atoms' shortest: Sn–O 4.6 per nm² at 2.23–2.25 Å, Sn–Zr 4.6 per nm² at 2.99–3.65 Å, Au–Zr 2.3 per nm² at 3.07–3.10 Å", "structure": {"cell_A": [[-2.504, 5.796, 0.0], [-12.522, -5.796, 0.0], [0.0, 0.0, 46.08]], "symbols": "O Zr O O Zr O O Ge O O Zr O O Zr O O Zr O O Ge O O Zr O O Zr O O Zr O O Ge O O Zr O O Zr O O Zr O O Ge O O Zr O O Zr O O Zr O O Ge O O Zr O O Zr O O Zr O O Ge O O Zr O O Zr O O Zr O O Ge O O Zr O O Zr O O Zr O O Ge O O Zr O O Zr O O Zr O O Ge O O Zr O O Zr O O Zr O O Ge O O Zr O O Zr O O Zr O O Ge O O Zr O O Zr O O Zr O O Ge O O Zr O Sn Sn Au Sn Sn Sn Sn Au Sn Sn Sn Sn Au Sn Sn Sn Sn Au Sn Sn Sn Sn Au Sn Sn Sn Sn Au Sn Sn Sn Sn Au Sn Sn Sn Sn Au Sn Sn Sn Sn Au Sn Sn Sn Sn Au Sn Sn", "substrate_atoms": 144, "positions_from_the_learned_potential_A": [[-8.55, 1.52, 6.93], [-4.72, 3.01, 7.59], [-4.06, 4.84, 7.26], [-3.82, -1.39, 8.26], [-7.56, 0.46, 8.29], [-5.94, 1.76, 8.76], [-8.58, 2.84, 9.22], [-4.91, -1.66, 9.62], [-1.03, -0.43, 10.17], [-8.49, 0.38, 10.18], [-5.02, 1.65, 10.7], [-6.4, 3.61, 10.95], [-4.05, 3.16, 11.72], [-2.49, -0.69, 11.85], [-6.53, 1.23, 12.0], [-8.95, 0.77, 12.73], [-7.51, 2.74, 12.97], [-5.99, 4.03, 13.44], [-3.57, 4.87, 13.54], [-5.01, 0.39, 14.1], [-6.08, 1.69, 14.66], [-8.5, 2.54, 14.75], [-5.01, 3.82, 15.23], [-8.95, 0.0, 15.47], [-1.52, -0.46, 16.18], [-7.51, 1.47, 16.35], [-6.53, 3.39, 16.53], [-3.94, 2.93, 17.24], [-5.01, -0.89, 17.48], [-8.5, 0.39, 17.96], [-6.08, 1.24, 18.05], [-5.01, 2.55, 18.61], [-6.06, 3.86, 19.2], [-3.48, 4.71, 19.32], [-7.53, 0.21, 19.71], [-8.94, 2.14, 19.97], [-6.54, 1.75, 20.75], [-5.01, -2.14, 20.86], [-3.96, -0.28, 21.09], [-3.89, 5.05, 21.9], [-5.01, 1.2, 21.94], [-8.58, 2.6, 22.41], [-6.21, 3.52, 22.81], [-4.9, 4.67, 23.3], [-8.33, 0.39, 23.7], [-5.81, 1.21, 23.86], [-7.5, 2.32, 24.1], [-3.86, 3.95, 24.53], [-3.54, 1.52, 6.93], [-12.23, -2.79, 7.59], [-11.57, -0.95, 7.26], [-13.84, -1.39, 8.26], [-2.55, 0.46, 8.29], [-0.93, 1.76, 8.76], [-3.57, 2.84, 9.22], [-2.4, 4.14, 9.62], [-11.04, -0.43, 10.17], [-3.48, 0.38, 10.18], [-12.53, -4.15, 10.7], [-13.91, -2.19, 10.95], [-11.56, -2.63, 11.72], [-12.51, -0.69, 11.85], [-1.52, 1.23, 12.0], [-3.94, 0.77, 12.73], [-2.5, 2.74, 12.97], [-13.51, -1.77, 13.44], [-11.09, -0.92, 13.54], [-12.52, -5.41, 14.1], [-1.07, 1.69, 14.66], [-3.49, 2.54, 14.75], [-12.52, -1.97, 15.23], [-3.94, 0.0, 15.47], [-11.54, -0.46, 16.18], [-2.5, 1.47, 16.35], [-1.52, 3.39, 16.53], [-11.45, -2.86, 17.24], [-2.5, 4.91, 17.48], [-3.49, 0.39, 17.96], [-1.07, 1.24, 18.05], [-12.52, -3.25, 18.61], [-13.57, -1.95, 19.21], [-11.0, -1.07, 19.3], [-2.49, 0.21, 19.71], [-3.95, 2.13, 19.98], [-1.49, 1.71, 20.77], [-2.49, 3.62, 20.88], [-14.01, -0.29, 21.05], [-11.4, -0.66, 21.82], [-12.51, -4.64, 22.06], [-3.5, 2.45, 22.42], [-13.79, -2.22, 22.81], [-12.47, -1.08, 23.17], [-3.38, 0.24, 23.92], [-0.86, 1.2, 23.86], [-2.47, 2.24, 24.13], [-11.4, -1.61, 24.49], [-11.06, -4.27, 6.93], [-7.22, -2.79, 7.59], [-6.57, -0.95, 7.26], [-8.83, -1.39, 8.26], [-12.57, 0.46, 8.29], [-10.95, 1.76, 8.76], [-11.09, -2.95, 9.22], [-9.92, -1.66, 9.62], [-6.04, -0.43, 10.17], [-13.5, 0.38, 10.18], [-10.03, 1.65, 10.7], [-8.9, -2.19, 10.95], [-6.55, -2.63, 11.72], [-7.5, -0.69, 11.85], [-11.54, 1.23, 12.0], [-11.45, -5.03, 12.73], [-10.02, -3.05, 12.97], [-8.5, -1.77, 13.44], [-6.08, -0.92, 13.54], [-10.02, 0.39, 14.1], [-11.09, 1.69, 14.66], [-11.0, -3.26, 14.75], [-7.51, -1.97, 15.23], [-13.96, 0.0, 15.47], [-6.53, -0.46, 16.18], [-10.02, -4.33, 16.35], [-9.03, -2.4, 16.53], [-6.44, -2.86, 17.24], [-10.02, -0.89, 17.48], [-13.51, 0.39, 17.96], [-11.09, 1.24, 18.05], [-7.51, -3.25, 18.61], [-8.56, -1.93, 19.21], [-5.98, -1.07, 19.31], [-12.53, 0.23, 19.72], [-11.4, -3.66, 19.93], [-9.04, -4.05, 20.81], [-10.04, -2.14, 20.85], [-8.99, -0.26, 21.08], [-6.4, -0.67, 21.8], [-10.0, 1.2, 22.02], [-11.17, -3.14, 22.4], [-8.74, -2.26, 22.8], [-7.46, -1.07, 23.18], [-13.34, 0.41, 23.58], [-10.84, 1.22, 23.92], [-10.08, -3.5, 24.06], [-6.3, -1.62, 24.43], [-5.99, -0.98, 39.15], [-7.16, 1.7, 38.32], [-3.52, -1.58, 37.97], [-9.78, 0.17, 38.11], [-8.07, -2.38, 37.42], [-5.27, -0.0, 36.38], [-6.03, 2.9, 35.47], [-9.6, -0.98, 35.41], [-8.83, 1.79, 35.43], [-7.04, -0.95, 34.23], [-3.32, -0.42, 33.68], [-10.36, -0.17, 32.74], [-9.43, 2.57, 32.54], [-6.83, 1.42, 32.34], [-5.11, -1.25, 31.39], [-8.57, -1.69, 30.86], [-9.39, 1.33, 29.91], [-6.73, 0.3, 29.65], [-5.69, 2.96, 29.56], [-3.97, 0.26, 28.57], [-6.64, -2.09, 28.17], [-7.7, 0.95, 27.04], [-6.7, 3.6, 26.94], [-10.67, 0.07, 25.75], [-8.91, -2.21, 26.49], [-12.26, -3.88, 39.15], [-13.42, -1.19, 38.32], [-9.78, -4.48, 37.97], [-3.52, 3.07, 38.11], [-1.81, 0.51, 37.42], [-11.53, -2.9, 36.38], [-12.29, -0.0, 35.47], [-3.34, 1.92, 35.41], [-2.57, 4.68, 35.43], [-13.31, -3.85, 34.23], [-9.58, -3.32, 33.68], [-4.1, 2.73, 32.74], [-3.17, 5.47, 32.54], [-13.09, -1.48, 32.34], [-11.37, -4.15, 31.39], [-2.28, 1.25, 30.81], [-3.15, 4.56, 29.57], [-13.21, -2.57, 29.65], [-12.12, 0.15, 29.43], [-10.57, -2.49, 28.8], [-0.61, 1.25, 27.45], [-13.89, -1.58, 26.9], [-10.4, -4.69, 26.91], [-4.15, 3.01, 26.57], [-5.12, -0.04, 25.47]], "relaxed_positions_A": [[-8.55, 1.52, 6.93], [-4.72, 3.01, 7.59], [-4.06, 4.84, 7.26], [-3.82, -1.39, 8.26], [-7.56, 0.46, 8.29], [-5.94, 1.76, 8.76], [-8.58, 2.84, 9.22], [-4.91, -1.66, 9.62], [-1.03, -0.43, 10.17], [-8.49, 0.38, 10.18], [-5.02, 1.65, 10.7], [-6.4, 3.61, 10.95], [-4.05, 3.16, 11.72], [-2.49, -0.69, 11.85], [-6.53, 1.23, 12.0], [-8.95, 0.77, 12.73], [-7.51, 2.74, 12.97], [-5.99, 4.03, 13.44], [-3.57, 4.87, 13.54], [-5.01, 0.39, 14.1], [-6.08, 1.69, 14.66], [-8.5, 2.54, 14.75], [-5.01, 3.82, 15.23], [-8.95, 0.0, 15.47], [-1.52, -0.46, 16.18], [-7.51, 1.47, 16.35], [-6.53, 3.39, 16.53], [-3.94, 2.93, 17.24], [-5.01, -0.89, 17.48], [-8.5, 0.39, 17.96], [-6.08, 1.24, 18.05], [-5.01, 2.55, 18.61], [-6.09, 3.84, 19.17], [-3.5, 4.72, 19.28], [-7.53, 0.22, 19.75], [-8.91, 2.15, 19.93], [-6.52, 1.74, 20.76], [-5.03, -2.15, 20.86], [-4.01, -0.27, 21.05], [-3.94, 5.07, 21.84], [-5.02, 1.18, 22.01], [-8.6, 2.6, 22.4], [-6.24, 3.52, 22.8], [-4.93, 4.67, 23.29], [-8.39, 0.39, 23.66], [-5.87, 1.19, 23.87], [-7.54, 2.35, 24.11], [-3.87, 3.97, 24.49], [-3.54, 1.52, 6.93], [-12.23, -2.79, 7.59], [-11.57, -0.95, 7.26], [-13.84, -1.39, 8.26], [-2.55, 0.46, 8.29], [-0.93, 1.76, 8.76], [-3.57, 2.84, 9.22], [-2.4, 4.14, 9.62], [-11.04, -0.43, 10.17], [-3.48, 0.38, 10.18], [-12.53, -4.15, 10.7], [-13.91, -2.19, 10.95], [-11.56, -2.63, 11.72], [-12.51, -0.69, 11.85], [-1.52, 1.23, 12.0], [-3.94, 0.77, 12.73], [-2.5, 2.74, 12.97], [-13.51, -1.77, 13.44], [-11.09, -0.92, 13.54], [-12.52, -5.41, 14.1], [-1.07, 1.69, 14.66], [-3.49, 2.54, 14.75], [-12.52, -1.97, 15.23], [-3.94, 0.0, 15.47], [-11.54, -0.46, 16.18], [-2.5, 1.47, 16.35], [-1.52, 3.39, 16.53], [-11.45, -2.86, 17.24], [-2.5, 4.91, 17.48], [-3.49, 0.39, 17.96], [-1.07, 1.24, 18.05], [-12.52, -3.25, 18.61], [-13.6, -1.96, 19.17], [-11.01, -1.06, 19.27], [-2.5, 0.23, 19.75], [-3.91, 2.14, 19.93], [-1.48, 1.72, 20.76], [-2.51, 3.63, 20.87], [-14.05, -0.27, 21.02], [-11.45, -0.68, 21.78], [-12.55, -4.65, 22.11], [-3.56, 2.5, 22.36], [-13.81, -2.24, 22.76], [-12.51, -1.09, 23.16], [-3.39, 0.3, 23.75], [-0.89, 1.23, 23.89], [-2.56, 2.25, 24.09], [-11.44, -1.63, 24.46], [-11.06, -4.27, 6.93], [-7.22, -2.79, 7.59], [-6.57, -0.95, 7.26], [-8.83, -1.39, 8.26], [-12.57, 0.46, 8.29], [-10.95, 1.76, 8.76], [-11.09, -2.95, 9.22], [-9.92, -1.66, 9.62], [-6.04, -0.43, 10.17], [-13.5, 0.38, 10.18], [-10.03, 1.65, 10.7], [-8.9, -2.19, 10.95], [-6.55, -2.63, 11.72], [-7.5, -0.69, 11.85], [-11.54, 1.23, 12.0], [-11.45, -5.03, 12.73], [-10.02, -3.05, 12.97], [-8.5, -1.77, 13.44], [-6.08, -0.92, 13.54], [-10.02, 0.39, 14.1], [-11.09, 1.69, 14.66], [-11.0, -3.26, 14.75], [-7.51, -1.97, 15.23], [-13.96, 0.0, 15.47], [-6.53, -0.46, 16.18], [-10.02, -4.33, 16.35], [-9.03, -2.4, 16.53], [-6.44, -2.86, 17.24], [-10.02, -0.89, 17.48], [-13.51, 0.39, 17.96], [-11.09, 1.24, 18.05], [-7.51, -3.25, 18.61], [-8.58, -1.94, 19.18], [-6.0, -1.07, 19.28], [-12.53, 0.24, 19.76], [-11.37, -3.64, 19.89], [-9.02, -4.06, 20.79], [-10.06, -2.15, 20.86], [-9.03, -0.25, 21.05], [-6.46, -0.69, 21.77], [-10.03, 1.19, 22.07], [-11.18, -3.16, 22.38], [-8.77, -2.27, 22.76], [-7.51, -1.07, 23.17], [-13.4, 0.38, 23.58], [-10.89, 1.2, 23.92], [-10.13, -3.51, 24.08], [-6.38, -1.62, 24.42], [-6.04, -0.99, 39.24], [-7.21, 1.7, 38.4], [-3.57, -1.59, 38.05], [-9.83, 0.16, 38.2], [-8.12, -2.39, 37.51], [-5.32, -0.01, 36.47], [-6.08, 2.89, 35.55], [-9.65, -0.99, 35.5], [-8.88, 1.78, 35.52], [-7.09, -0.96, 34.32], [-3.37, -0.43, 33.77], [-10.41, -0.18, 32.82], [-9.48, 2.56, 32.62], [-6.88, 1.41, 32.43], [-5.16, -1.26, 31.48], [-8.65, -1.7, 30.92], [-9.4, 1.34, 29.99], [-6.78, 0.27, 29.73], [-5.72, 2.94, 29.48], [-3.97, 0.23, 28.76], [-6.62, -2.1, 28.2], [-7.79, 0.89, 27.08], [-6.7, 3.56, 26.83], [-10.7, 0.0, 25.81], [-8.87, -2.23, 26.47], [-12.3, -3.89, 39.24], [-13.47, -1.2, 38.4], [-9.83, -4.49, 38.05], [-3.57, 3.06, 38.2], [-1.86, 0.51, 37.51], [-11.58, -2.91, 36.47], [-12.34, -0.01, 35.55], [-3.39, 1.91, 35.5], [-2.61, 4.68, 35.52], [-13.36, -3.86, 34.32], [-9.63, -3.32, 33.77], [-4.15, 2.72, 32.82], [-3.22, 5.46, 32.62], [-13.14, -1.49, 32.43], [-11.42, -4.16, 31.48], [-2.31, 1.31, 30.95], [-3.18, 4.6, 29.66], [-13.21, -2.56, 29.72], [-12.13, 0.18, 29.46], [-10.57, -2.51, 28.79], [-0.62, 1.2, 27.56], [-13.94, -1.67, 27.01], [-10.44, -4.72, 26.88], [-4.13, 2.76, 26.68], [-5.3, -0.07, 25.62]], "largest_force_eV_per_A": 0.041}, "notes_on_the_results": {"warnings": ["The joined cell has rearranged, moving an atom of Sn in AuSn₄ by 3.1 Å, and another search could end elsewhere."]}, "run_times": ["structure search with the learned potential PET-MAD and D3 (194 atoms): 1,094 s on 16 vCPUs (Intel Xeon).", "r²SCAN+rVV10 potentials and edges of a bulk crystal in our DFT code (12 atoms): 9 s on 16 vCPUs (Intel Xeon).", "HSE06 band edges of a bulk crystal in our DFT code (12 atoms): 13 s on 16 vCPUs (AMD EPYC).", "r²SCAN+rVV10 relaxation of a slab in our DFT code, 8 runs (50 to 194 atoms): 128 to 3,930 s each on 16 vCPUs (AMD EPYC).", "r²SCAN+rVV10 single point of a slab in our DFT code, 3 runs (194 atoms): 186 to 403 s each on 60 vCPUs (AMD EPYC, Intel Xeon).", "r²SCAN+rVV10 single point of a slab in our DFT code, 4 runs (50 to 144 atoms): 62 to 157 s each on 16 vCPUs (AMD EPYC, Intel Xeon)."]}